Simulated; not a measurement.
{"capacitor": "A film of tetragonal (P4mm) BaTiO₃ (001), 17 cation planes thick, ending in BaO, at the polar bulk's lattice, between V(001) electrodes", "method": "Plane-wave PAW r²SCAN+rVV10 and HSE06 in VASP, in a shorted, periodic stack, from interfaces that the learned potential PET-MAD proposed.", "no_result": "The electrons didn't reach self-consistency. ", "run_times": ["search for an interface's structure with the learned potential PET-MAD, 2 runs (29 atoms): 28 to 32 s each on 8 vCPUs (Intel Xeon).", "first relaxation of a capacitor with the learned potential PET-MAD (54 atoms): 18 s on 8 vCPUs (Intel Xeon).", "PBEsol single points of a capacitor, and of a crystal that repeats its film's middle, in Quantum ESPRESSO (54 atoms): 815 s on 32 vCPUs (AMD EPYC)."]}